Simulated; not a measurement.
{"material": "R-3m KLuS₂(10-14) on P-4m2 Ga₂AsP(100) [zincblende (110)]", "family": "junctions of semiconductors and insulators", "design": {"substrate": "Ga2AsP", "film": "KLuS2", "fit": 1}, "method": "One abrupt interface between two stoichiometric slabs in vacuum, at 0 K, with the film strained to the substrate. Indices are on the axes of each space group's standard setting. Each crystal was relaxed beforehand in r²SCAN+rVV10 in VASP. The learned potential PET-MAD ranked its faces and endings, and with D3 chose the arrangement, and but for magnetic metals and some other magnets set the film's thinning and inner displacements and each slab's far face, which DFT holds as they are. r²SCAN+rVV10 in our DFT code (PAW, 480 eV, dipole correction) relaxed up to 6 Å on each side of the interface, and the same atoms of each slab alone, for up to three pairs of endings. The values are those of the pair with the highest work of separation less the cost of its two cuts, which is the potential's less what the bare slabs gain in DFT. Band edges are those of the unstrained bulk crystals in HSE06, plus any spin–orbit shift from r²SCAN in VASP, lined up by the atoms' potentials in each slab's middle, and followed to the interface along any field there.", "check_against_measurements": {"summary": "The valence offsets were compared with published measurements on 103 pairs, whatever face was measured, and the conduction offsets on 40, many of them derived from measured gaps. They were 0.91 and 0.93 eV off (root mean square). Half of the valence offsets were within 0.38 eV, but 19 missed by over 1 eV, and the worst by 3.9 eV. Sorted afterwards, those with a face that is said to be made neutral by a partly filled plane, or with a warning of a field, did no better than predicting no change, and those with a gap of over 6 eV were about 1.2 eV off. The work and the dipole are unchecked. About a fifth of the library was added after this comparison: most of its magnets, ordered alloys and semimetals, every crystal of over 24 atoms, and those with Pr, Nd or a noble gas.", "properties": {"valence offset": {"bar": "missed, with a mean error in a change of 0.92 eV, against a bar of 0.35 and 1.76 for predicting no change", "least_change_taken_as_resolved": "0.95 eV"}, "conduction offset": {"bar": "missed, with a mean error in a change of 0.70 eV, against a bar of 0.35 and 1.42 for predicting no change", "least_change_taken_as_resolved": "0.95 eV"}}}, "known_limit": "Where our DFT code holds a lanthanide's 4f shell in the core, it uses pslibrary's PAW files with an added f projector. That projector was set by agreement with VASP, so a repeat in VASP isn't wholly independent.", "warnings": ["Under this face, Ga₂AsP's ordered cell has planes with unlike shares of As and P, where a random alloy's are alike. So its bare levels and the values belong to this ordering and ending, and needn't be the alloy's.", "The 4f electrons of Lu are held in the core, as for a trivalent atom, by pslibrary's PAW files with an added f projector that was set by agreement with VASP.", "Ga₂AsP is a small ordered cell, which stands for a crystal whose mixed atoms are usually disordered. Its gap and band edges may differ from a random one's by a few tenths of an eV.", "Nothing tests how far the two crystals would react in time, or whether this interface could be grown. Other faces, endings or oxygen contents can give very different values."], "substrate": {"formula": "Ga2AsP", "space_group": "P-4m2", "lattice_lengths_A": [3.912, 3.912, 5.561], "face": "(100)", "cells_in_the_ending": 1, "outer_planes_before_relaxing": "GaP, GaAs at 2.0 Å", "on_the_relaxed_bare_face": "each element's outermost atom lies at a depth of 0.0 Å for P, 0.5 Å for Ga and 2.1 Å for As", "hse06_gap_eV": 1.76, "r2scan_rvv10_gap_without_spin_orbit_coupling_eV": 1.45, "spin_orbit_coupling_included": true, "bare_ionisation_energy_eV": 5.4, "bare_electron_affinity_eV": 3.64}, "film": {"formula": "KLuS2", "space_group": "R-3m", "lattice_lengths_A": [3.928, 3.928, 21.756], "face": "(10-14)", "cells_in_the_ending": 1, "outer_planes_before_relaxing": "KLuS, S at 0.4 Å, KLuS at 3.0 Å", "on_the_relaxed_bare_face": "each element's outermost atom lies at a depth of 0.0 Å for K, 0.0 Å for S and 0.5 Å for Lu", "note": "The lattice lengths are the unstrained crystal's, and the bare levels the strained film's.", "hse06_gap_eV": 3.28, "r2scan_rvv10_gap_without_spin_orbit_coupling_eV": 2.74, "spin_orbit_coupling_included": true, "bare_ionisation_energy_eV": 5.26, "bare_electron_affinity_eV": 1.97}, "fit": "2 cells of KLuS₂(10-14) on 3 of Ga₂AsP(100), with [1-210] along [010], in 65.3 Å² and 128 atoms; the film is strained by −0.4% and −2.5% in the plane and +0.8% along its normal", "values": {"valence_offset_eV": -1.19, "conduction_offset_eV": 0.33, "work_of_separation_J_per_m2": 0.69, "shortest_distance_across_A": 2.4, "interface_dipole_eV": -1.34, "alignment": "straddling (type I), with the lower conduction edge in Ga₂AsP and the higher valence edge in Ga₂AsP"}, "standard_errors": {}, "definitions": {"valence_offset_eV": "The film's valence edge less the substrate's.", "conduction_offset_eV": "The film's conduction edge less the substrate's.", "work_of_separation_J_per_m2": "The energy to part the interface into two relaxed slabs, with the film still strained.", "shortest_distance_across_A": "The shortest distance between an atom of the substrate and one of the film.", "interface_dipole_eV": "How far joining raises the film's levels against the substrate's, from where a common vacuum level puts them."}, "search": ["the learned potential PET-MAD, with D3's dispersion, relaxed 32 placings of 2 pairs of endings, and has a work of separation of 0.68 J/m² for this one", "Ga₂AsP ends, before relaxing and in one cell of its face, in GaP, GaAs at 2.0 Å", "KLuS₂ ends, before relaxing and in one cell of its face, in KLuS, S at 0.4 Å, KLuS at 3.0 Å", "Ga₂AsP's indices are on its ordered cell's axes, and its (100) is the (110) face of its parent zincblende"], "other_endings": ["in the same DFT with Ga₂AsP ending in GaAs, GaP at 2.0 Å, which ranks 0.19 J/m² behind: valence offset −0.77 eV, conduction offset +0.76 eV, dipole −0.89 eV and work of separation 0.49 J/m², with a bare ionisation energy of 5.39 eV for Ga₂AsP and S–Ga nearest across (its joined cell's furthest atom, of S, moved 0.76 Å)"], "bonding": "shortest distance across 2.40 Å (S–Ga, the film's atom first); contacts within 1.17 times their covalent radii and 0.7 Å of both atoms' shortest: S–Ga 3.1 per nm² at 2.40–2.44 Å, Lu–P 3.1 per nm² at 2.83–2.86 Å, K–P 3.1 per nm² at 2.95–3.30 Å", "structure": {"cell_A": [[3.912, 0.0, 0.0], [0.0, 16.683, 0.0], [0.0, 0.0, 56.0]], "symbols": "Ga As Ga P Ga As Ga P Ga As Ga P Ga As Ga P Ga As Ga P Ga As Ga P Ga As Ga P Ga As Ga P Ga As Ga P Ga As Ga P Ga As Ga P Ga As Ga P Ga As Ga P Ga As Ga P Ga As Ga P Ga As Ga P Ga As Ga P Ga As Ga P S K Lu S S K Lu S S K Lu S S K Lu S S K Lu S S K Lu S S K Lu S S K Lu S S K Lu S S K Lu S S K Lu S S K Lu S S K Lu S S K Lu S", "substrate_atoms": 72, "positions_from_the_learned_potential_A": [[1.96, 4.55, 7.64], [0.0, 0.17, 6.9], [0.01, 1.43, 9.02], [1.96, 2.78, 9.17], [1.96, 4.15, 11.12], [0.0, 0.04, 11.06], [0.0, 1.44, 13.05], [1.96, 2.78, 13.05], [1.96, 4.12, 15.0], [0.0, 0.0, 15.0], [0.0, 1.44, 16.96], [1.96, 2.78, 16.96], [1.96, 4.12, 18.92], [0.0, 0.0, 18.92], [0.0, 1.44, 20.87], [1.96, 2.78, 20.87], [1.96, 4.12, 22.83], [0.0, 0.0, 22.83], [3.91, 1.47, 24.8], [1.95, 2.84, 24.85], [1.95, 4.1, 26.93], [3.91, 16.59, 26.68], [3.9, 1.24, 28.68], [1.95, 2.58, 28.78], [1.96, 10.11, 7.64], [0.0, 5.73, 6.9], [0.01, 7.0, 9.02], [1.96, 8.34, 9.17], [1.96, 9.71, 11.12], [0.0, 5.6, 11.06], [0.0, 7.0, 13.05], [1.96, 8.34, 13.05], [1.96, 9.68, 15.0], [0.0, 5.56, 15.0], [0.0, 7.0, 16.96], [1.96, 8.34, 16.96], [1.96, 9.68, 18.92], [0.0, 5.56, 18.92], [0.0, 7.0, 20.87], [1.96, 8.34, 20.87], [1.96, 9.68, 22.83], [0.0, 5.56, 22.83], [3.91, 6.9, 24.9], [1.95, 8.25, 24.74], [1.95, 9.73, 26.52], [3.91, 5.61, 27.07], [3.9, 7.58, 28.77], [1.95, 8.81, 28.63], [1.96, 15.67, 7.64], [0.0, 11.29, 6.9], [0.01, 12.56, 9.02], [1.96, 13.91, 9.17], [1.96, 15.27, 11.12], [0.0, 11.16, 11.06], [0.0, 12.56, 13.05], [1.96, 13.9, 13.05], [1.96, 15.24, 15.0], [0.0, 11.12, 15.0], [0.0, 12.56, 16.96], [1.96, 13.9, 16.96], [1.96, 15.24, 18.92], [0.0, 11.12, 18.92], [0.0, 12.56, 20.87], [1.96, 13.9, 20.87], [1.96, 15.24, 22.83], [0.0, 11.12, 22.83], [3.91, 12.61, 24.69], [1.95, 13.9, 24.71], [1.95, 15.2, 26.65], [3.9, 11.11, 26.55], [3.9, 12.77, 28.22], [1.95, 13.92, 28.62], [3.9, 13.6, 49.09], [1.95, 7.67, 49.1], [1.94, 11.93, 48.64], [3.9, 10.06, 48.67], [1.94, 11.85, 46.07], [3.9, 5.88, 45.99], [3.9, 9.99, 45.98], [1.95, 8.19, 45.78], [3.9, 10.09, 43.28], [1.95, 12.42, 43.06], [1.94, 8.25, 43.06], [3.9, 6.42, 42.84], [1.94, 8.33, 40.37], [3.9, 10.66, 40.15], [3.9, 6.5, 40.15], [1.95, 13.0, 39.94], [3.9, 6.57, 37.46], [1.95, 8.91, 37.24], [1.94, 13.08, 37.24], [3.9, 11.24, 37.03], [1.94, 13.16, 34.53], [3.9, 7.08, 34.25], [3.9, 11.32, 34.28], [1.95, 9.5, 34.07], [3.9, 11.37, 31.54], [1.95, 14.02, 31.56], [1.95, 9.54, 31.37], [3.9, 7.63, 31.22], [3.9, 5.26, 49.09], [1.95, 16.02, 49.1], [1.94, 3.59, 48.64], [3.9, 1.72, 48.67], [1.94, 3.51, 46.07], [3.9, 14.22, 45.99], [3.9, 1.65, 45.98], [1.95, 16.54, 45.78], [3.9, 1.75, 43.28], [1.95, 4.08, 43.06], [1.94, 16.6, 43.06], [3.9, 14.76, 42.84], [1.94, 16.67, 40.37], [3.9, 2.32, 40.15], [3.9, 14.84, 40.15], [1.95, 4.66, 39.94], [3.9, 14.91, 37.46], [1.95, 0.56, 37.24], [1.94, 4.74, 37.24], [3.9, 2.9, 37.03], [1.95, 4.83, 34.62], [3.9, 15.57, 34.36], [3.9, 3.05, 34.38], [1.95, 1.18, 34.06], [3.9, 3.4, 31.82], [1.95, 5.33, 30.57], [1.95, 1.68, 31.42], [3.9, 16.64, 30.72]], "relaxed_positions_A": [[1.96, 4.55, 7.64], [0.0, 0.17, 6.9], [0.01, 1.43, 9.02], [1.96, 2.78, 9.17], [1.96, 4.15, 11.12], [0.0, 0.04, 11.06], [0.0, 1.44, 13.05], [1.96, 2.78, 13.05], [1.96, 4.12, 15.0], [0.0, 0.0, 15.0], [0.0, 1.44, 16.96], [1.96, 2.78, 16.96], [1.96, 4.12, 18.92], [0.0, 0.0, 18.92], [0.0, 1.44, 20.87], [1.96, 2.78, 20.87], [1.96, 4.12, 22.83], [0.0, 0.0, 22.83], [3.91, 1.47, 24.81], [1.95, 2.84, 24.85], [1.95, 4.09, 26.94], [3.91, 16.6, 26.69], [3.91, 1.26, 28.69], [1.95, 2.59, 28.78], [1.96, 10.11, 7.64], [0.0, 5.73, 6.9], [0.01, 7.0, 9.02], [1.96, 8.34, 9.17], [1.96, 9.71, 11.12], [0.0, 5.6, 11.06], [0.0, 7.0, 13.05], [1.96, 8.34, 13.05], [1.96, 9.68, 15.0], [0.0, 5.56, 15.0], [0.0, 7.0, 16.96], [1.96, 8.34, 16.96], [1.96, 9.68, 18.92], [0.0, 5.56, 18.92], [0.0, 7.0, 20.87], [1.96, 8.34, 20.87], [1.96, 9.68, 22.83], [0.0, 5.56, 22.83], [3.91, 6.9, 24.9], [1.95, 8.25, 24.74], [1.95, 9.73, 26.53], [3.91, 5.61, 27.08], [3.91, 7.58, 28.78], [1.95, 8.82, 28.63], [1.96, 15.67, 7.64], [0.0, 11.29, 6.9], [0.01, 12.56, 9.02], [1.96, 13.91, 9.17], [1.96, 15.27, 11.12], [0.0, 11.16, 11.06], [0.0, 12.56, 13.05], [1.96, 13.9, 13.05], [1.96, 15.24, 15.0], [0.0, 11.12, 15.0], [0.0, 12.56, 16.96], [1.96, 13.9, 16.96], [1.96, 15.24, 18.92], [0.0, 11.12, 18.92], [0.0, 12.56, 20.87], [1.96, 13.9, 20.87], [1.96, 15.24, 22.83], [0.0, 11.12, 22.83], [3.91, 12.62, 24.7], [1.95, 13.9, 24.71], [1.95, 15.21, 26.66], [3.91, 11.1, 26.56], [3.91, 12.77, 28.23], [1.95, 13.93, 28.63], [3.9, 13.6, 49.1], [1.95, 7.67, 49.11], [1.95, 11.93, 48.66], [3.91, 10.06, 48.68], [1.95, 11.85, 46.08], [3.91, 5.88, 46.0], [3.9, 9.99, 45.99], [1.95, 8.19, 45.79], [3.9, 10.09, 43.29], [1.95, 12.42, 43.07], [1.95, 8.25, 43.07], [3.9, 6.42, 42.86], [1.95, 8.33, 40.38], [3.9, 10.66, 40.17], [3.9, 6.5, 40.17], [1.95, 13.0, 39.95], [3.9, 6.57, 37.48], [1.95, 8.91, 37.26], [1.95, 13.08, 37.26], [3.9, 11.24, 37.04], [1.95, 13.15, 34.54], [3.9, 7.08, 34.26], [3.9, 11.32, 34.31], [1.95, 9.52, 34.07], [3.9, 11.38, 31.54], [1.95, 14.02, 31.57], [1.95, 9.57, 31.4], [3.9, 7.65, 31.22], [3.9, 5.26, 49.1], [1.95, 16.02, 49.11], [1.95, 3.59, 48.66], [3.91, 1.72, 48.68], [1.95, 3.51, 46.08], [3.91, 14.22, 46.0], [3.9, 1.65, 45.99], [1.95, 16.54, 45.79], [3.9, 1.75, 43.29], [1.95, 4.08, 43.07], [1.95, 16.6, 43.07], [3.9, 14.76, 42.86], [1.95, 16.67, 40.38], [3.9, 2.32, 40.17], [3.9, 14.84, 40.17], [1.95, 4.66, 39.95], [3.9, 14.91, 37.48], [1.95, 0.56, 37.26], [1.95, 4.74, 37.26], [3.9, 2.9, 37.04], [1.95, 4.82, 34.63], [3.9, 15.56, 34.38], [3.9, 3.06, 34.4], [1.95, 1.19, 34.07], [3.9, 3.38, 31.84], [1.95, 5.33, 30.62], [1.95, 1.67, 31.45], [3.9, 16.65, 30.72]], "largest_force_eV_per_A": 0.05}, "run_times": ["structure search with the learned potential PET-MAD and D3 (128 atoms): 219 s on 16 vCPUs (Intel Xeon).", "r²SCAN+rVV10 potentials and edges of a bulk crystal in our DFT code (4 atoms): 7 s on 16 vCPUs (Intel Xeon).", "HSE06 band edges of a bulk crystal in our DFT code (4 atoms): 6 s on 16 vCPUs (AMD EPYC).", "r²SCAN+rVV10 potentials and edges of a bulk crystal in our DFT code (4 atoms): 3 s on 16 vCPUs (AMD EPYC).", "HSE06 band edges of a bulk crystal in our DFT code (4 atoms): 24 s on 16 vCPUs (AMD EPYC).", "r²SCAN+rVV10 relaxation of a slab in our DFT code, 3 runs (56 to 128 atoms): 85 to 2,717 s each on 16 vCPUs (AMD EPYC, Intel Xeon).", "r²SCAN+rVV10 single point of a slab in our DFT code, 3 runs (56 to 128 atoms): 99 to 651 s each on 16 vCPUs (AMD EPYC).", "r²SCAN+rVV10 relaxation of a slab in our DFT code, 2 runs (72 atoms): 56 to 84 s each on 16 vCPUs (AMD EPYC).", "r²SCAN+rVV10 single point of a slab in our DFT code, 2 runs (72 atoms): 71 to 76 s each on 16 vCPUs (AMD EPYC)."]}